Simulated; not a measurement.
{"formula": "Sc4Pd15In", "space_group": "P4/mmm", "property": "plasma frequency and Fermi velocity", "method": {"name": "r²SCAN", "program": "The DFT code and BoltzTraP2 26.3.1", "known_error": "In our tests on 28 metals, its plasma frequencies missed the measured ones by 13% in the median and were mostly too high, most of all in the magnets Fe and FeSn, at 1.7 and 2.6 times the measured."}, "notes": ["BoltzTraP2 interpolated the bands from 2880 irreducible k-points. The sums over the Fermi surface are at 300 K, without spin–orbit coupling. The plasma frequency is Drude's, unscreened. All electrons are taken to have one mean free path λ, which isn't calculated. Correlations that make electrons heavier are left out."], "values": {"plasma_frequency_eV": 3.83, "rms_fermi_velocity_1e5_m_per_s": 3.75, "resistivity_times_mean_free_path_1e-16_ohm_m2": 14.6, "lowest_plasma_frequency_eV": 2.87, "highest_plasma_frequency_eV": 4.23, "resistivity_times_mean_free_path_along_best_axis_1e-16_ohm_m2": 12.4, "resistivity_times_mean_free_path_along_worst_axis_1e-16_ohm_m2": 22.5}, "structure": {"cell": {"a": 3.975, "c": 19.938}, "sites": [["Sc", "2g", 0, 0, 0.2005], ["Sc", "2g", 0, 0, 0.4006], ["Pd", "1c", 0.5, 0.5, 0], ["Pd", "2e", 0, 0.5, 0.5], ["Pd", "2h", 0.5, 0.5, 0.2015], ["Pd", "2h", 0.5, 0.5, 0.4002], ["Pd", "4i", 0, 0.5, 0.1019], ["Pd", "4i", 0, 0.5, 0.301], ["In", "1a", 0, 0, 0]], "relaxed_in": "r²SCAN", "starting_structure": "a guess, made by putting other elements into another crystal's structure, and relaxing or resizing it with learned potentials"}, "ground_state": {"method": "r²SCAN", "program": "dft", "energy_above_hull_meV_per_atom": 3, "magnetic_order": "none"}, "notes_on_the_results": {"notes": ["The plasma frequency is 4.23 eV in the ab plane and 2.87 along c, with a root mean square of 3.83. On their own k-mesh, these sums have 0.63 states per eV and atom at the Fermi level.", "The resistivity times λ is 12.4 × 10⁻¹⁶ Ω m² in the ab plane and 22.5 along c, with a harmonic mean of 14.6."]}, "run_times": {"this_property": ["r²SCAN single point with band energies, 18 runs (20 atoms, 144 k-points): from 9 s (bands at 44 k-points) to 73 s (bands at 381 k-points) on 16 vCPUs, summing to 12 min.", "BoltzTraP2, band interpolation and Boltzmann transport, 6 runs (20 atoms, 15 bands): from 5 s (180 irreducible k-points) to 1.7 min (2,880 irreducible k-points) on 4 vCPUs (AMD EPYC), summing to 2.4 min.", "Together these used 3.4 vCPU-hours."]}}